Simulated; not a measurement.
{"formula": "GeTa2O6", "space_group": "Cc", "property": "orbital make-up of the electronic states", "method": {"name": "r²SCAN, with Löwdin's projections of the states", "program": "our DFT code", "known_error": "In our tests on 61 crystals, our DFT code and VASP agreed within 0.05 eV on a centre and 1 point on a share nine times in ten, but another choice of orbitals often changes a share by 10 to 60% of itself, and typically moves a centre by 0.1 eV, or by 0.3 for an early metal's d and 0.7 for a metal's p."}, "notes": ["Our DFT code projects the states on free atoms' orbitals, made orthogonal by Löwdin's method, and our own script averages over energy, so counts and shares are approximate.", "A shell's centre is the mean energy of the middle 80% of its filled states, over all its element's atoms, and its marks are the means around their 10% and 90% points. Its count includes its share of the bonds, so a formally empty shell has one too.", "What a shell has below the lowest energy that is counted, as in the 2s bands of N, O and F, is left out, so its count can be short.", "Energies are from the valence-band top, and states are counted down to −12 eV, or −17 for Ge 4s. A shell may have gaps between its marks, so its centre is a mean and needn't be a level. Weight in a distant band can pull a mark far out, and the centre too.", "The shares of the highest filled and the lowest empty state are means over any states that are degenerate with them. Those within 0.3 eV can differ, since a flatter band nearby can outweigh that state.", "The rest of the states lies in shells that aren't named, such as most elements' outer s, or in no orbital, as between the atoms. Most metals' empty p shells aren't projected on, so their neighbours' counts and shares take in part of that weight.", "These states are calculated without spin–orbit coupling, which would split Ta 5d.", "The remaining notes are on the crystal's structure and ground state.", "The gap in r²SCAN is typically 20 to 30% too narrow, by our tests."], "structure": {"cell": {"a": 16.899, "b": 4.856, "c": 5.547, "beta": 90.03}, "sites": [["Ge", "4a", 0, 0.1913, 0], ["Ta", "4a", 0.1637, 0.2474, 0.3717], ["Ta", "4a", 0.3269, 0.2544, 0.034], ["O", "4a", 0.0618, 0.0776, 0.299], ["O", "4a", 0.1348, 0.4577, 0.6353], ["O", "4a", 0.2104, 0.0628, 0.0494], ["O", "4a", 0.2739, 0.4359, 0.3448], ["O", "4a", 0.3503, 0.0441, 0.7606], ["O", "4a", 0.4235, 0.4245, 0.0806]], "relaxed_in": "r²SCAN", "starting_structure": "a guess, made by putting other elements into another crystal's structure, and relaxing or resizing it with learned potentials"}, "values": {"filled_shells": {"Ge 4s": {"electrons_per_atom": 1.6, "centre_eV": -4.15, "lower_mark_eV": -8.3, "upper_mark_eV": -0.2}, "Ge 4p": {"electrons_per_atom": 1.1, "centre_eV": -3.17, "lower_mark_eV": -5.9, "upper_mark_eV": -0.2}, "Ta 5d": {"electrons_per_atom": 2.3, "centre_eV": -4.85, "lower_mark_eV": -6.5, "upper_mark_eV": -2.6}, "O 2p": {"electrons_per_atom": 4.9, "centre_eV": -3.68, "lower_mark_eV": -6.3, "upper_mark_eV": -1.7}}, "shares_within_0.3_eV_of_the_valence_band_top_percent": {"O 2p": 38, "Ge 4s": 33, "Ge 4p": 20, "Ta 5d": 7, "the rest": 2}, "shares_within_0.3_eV_of_the_conduction_band_bottom_percent": {"Ta 5d": 83, "O 2p": 10, "Ge 4p": 4, "the rest": 3}, "shares_of_the_highest_filled_state_percent": {"Ge 4s": 37, "O 2p": 36, "Ge 4p": 19, "Ta 5d": 6, "the rest": 1}, "shares_of_the_lowest_empty_state_percent": {"Ta 5d": 86, "O 2p": 9, "Ge 4p": 2, "the rest": 2}}, "ground_state": {"method": "r²SCAN", "program": "our DFT code", "energy_above_hull_meV_per_atom": 18, "magnetic_order": "none"}, "run_times": {"this_property": ["Our DFT code, r²SCAN single point with density of states (18 atoms, 180 k-points, 1,440-point k-mesh for the density of states): 65 s on 16 vCPUs (AMD EPYC)."]}}